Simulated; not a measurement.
{"reaction": "Al(CH3CH(CH3)O)(CH3)2 + CF3 → Al(CH3CH(CH3)O)(CH2)(CH3) + CHF3", "what": "Abstraction in the gas: CF3 takes H from C.", "abbreviations": {"CH3CH(CH3)O": "isopropoxide"}, "about": "One reaction of two uncharged molecules in the gas. The first is a precursor for atomic layer or chemical vapour deposition, a fragment of one or the product of its earlier exchanges, and the other a co-reactant, etchant, by-product or radical that it may meet. Such reactions run where doses overlap, and are only analogues of those on a surface. The reaction was listed by rule, so the same pair may react faster in another way, and its molecules may never have been made. Each is taken as a monomer, though some, such as BH3 and many of Al's, dimerise. Formulas show which atoms are joined, and no multiple bonds.", "method": {"program": "PySCF 2.15.1, in Gaussian basis sets with density fitting. Elements beyond Kr have scalar-relativistic core potentials, and lighter ones no relativity.", "search": "The learned potential OrbMol-v2 searched each molecule's shapes, conformers and spins. It sought the path from random guesses with the bonds half made, and by drawing the free molecules together, and followed each saddle down on both sides. Isomers of one complex are taken to interconvert freely.", "structures": "The lowest few forms of each molecule and the lowest path's saddles were relaxed in ωB97X-D3(BJ), in def2-TZVP with def2-SVP on C and H. So were that path's intermediates, and the reactants' complex and the deepest one where the potential binds them by over 34 kJ/mol, in one whole spin. That functional also gave the harmonic vibrations (by finite differences), the dipoles, the Mayer bond orders and the Hirshfeld charges, whose free atoms are spherical, spin-restricted Hartree–Fock ones.", "energies": "Single points on those structures in def2-TZVPD, with no counterpoise correction. ωB97M-V is the main method, and each molecule has the spin that is lowest in it. Open shells are unrestricted, and so is a singlet saddle, pair's complex or molecule with a partly filled d shell, where ωB97X-D3(BJ) finds that lower. Those states were tested for stability only in that functional, from which the others start. The d⁰ molecules of Cr, Ru and Os were tested too, unless a doubt says otherwise, but are taken as open shells only where all four functionals prefer that by 8 kJ/mol or more, since exact exchange favours it. Other singlet molecules are restricted and untested. r²SCAN has no exact exchange, and usually puts barriers too low. Spin–orbit coupling is left out, but for the levels of free O, OH and halogen atoms, which are from separate first-order PBE0 runs in our DFT code.", "CCSD(T)": "On restricted Hartree–Fock orbitals with a frozen core, in def2-TZVPP, plus MP2's change on going to def2-QZVPP. It isn't extrapolated to a complete basis. Transition metals' outer s and p shells, and the d shells of Ga to Br and In to I, are correlated in these valence bases with no counterpoise correction, which overbinds their saddles and complexes (by up to 26 kJ/mol, or 39%, in a few tests in MP2).", "thermal_terms": "Ideal gases at 1 bar, of rigid rotors with unscaled harmonic vibrations, each in one conformer. The entropy of modes under about 100 cm⁻¹ is damped by Grimme's formula. All the methods share these terms.", "rates": "Transition-state theory from the free reactants over each saddle, with Eckart's tunnelling. That is in series with their meeting, as hard spheres 5 Å across, and with the products' parting, by detailed balance with such a meeting (or for a single product, with its falling apart at kT/h). They're forward rates, in the limit of high pressure, with any complex in a steady state. An error of 10 kJ/mol changes one eightfold at 300 °C. The shared entropies' error can be tenfold too, and isn't in the spread."}, "known_errors": ["Against measurements on small molecules, ωB97M-V missed three of our five marks. Its reaction enthalpies are off by 7 kJ/mol on average (8%) in 27 cases with no transition metal, which passed, and by 20 (24%) in 14 with one, which missed. Its 16 rates of abstraction are off threefold on average, which passed. Its 12 other rates are off twentyfold, and their changes between like cases by 106%, which missed. The worst are its only two of transition metals: Ti(NMe2)4 with NH3 is ten million times too slow, for no known reason, and Fe(CO)4 with H2, which changes spin, 20,000 times too fast. Its 20 activation energies are off by 7 kJ/mol (42%), which missed. In that order CCSD(T), which lacks that Ti case, is off by 6%, 16%, elevenfold, eightfold and 21%. Four more cases have no calculated rate. Nearly all the rates are of silanes and germanes, and none is of Mo, W, Ru, Rh or Ir, nor of an exchange between centres, a silylation, an addition to an oxo or a transfer of O.", "In 47 random cases with a rate, most of them small, a separate search from other random starts gave one over ten times higher in 1 (2%), by 300,000 times, and over ten times lower in 2.", "DFT refines only the potential's lowest saddle for a stage, unless that fails. "], "molecules": {"Al(CH3CH(CH3)O)(CH3)2": {"spin": "singlet", "reacting_bonds": ["C–H 1.10 Å, order 0.93"], "charges_e": ["Al +0.61", "C -0.31"], "dipole_D": 0.99, "symmetry_number": 1}, "CF3": {"spin": "doublet", "dipole_D": 0.29, "symmetry_number": 3}, "Al(CH3CH(CH3)O)(CH2)(CH3)": {"spin": "doublet", "charges_e": ["Al +0.58"], "dipole_D": 1.12, "symmetry_number": 1}, "CHF3": {"spin": "singlet", "reacting_bonds": ["C–H 1.10 Å, order 0.99"], "charges_e": ["C +0.21"], "dipole_D": 1.66, "symmetry_number": 3}}, "reaction_enthalpy_at_298_K_kJ_mol": {"ωB97M-V": -30.7, "PW6B95-D3(BJ)": -23.0, "PBE0-D3(BJ)": -22.4, "r²SCAN-D4": -23.1, "CCSD(T)": -35.0, "range": "12.6 kJ/mol, 47% of their mean size", "signs": "agree"}, "of_which_zero_point_kJ_mol": 1.6, "reaction_entropy_at_298_K_J_mol_K": -8.1, "ωB97M-V_reaction_free_energy_at_1_bar_kJ_mol": {"100 °C": -27.9, "200 °C": -27.5, "300 °C": -27.2, "400 °C": -27.0}, "paths": [{"whole_spin": "doublet", "tries": 224, "path": "The lowest found. A lower one may exist.", "stages": [{"saddle_between": "the reactants' complex and the products' complex, by descents on the potential, whose saddle is like this one", "imaginary_mode_cm-1": "1665i", "enthalpy_over_the_free_reactants_at_298_K_kJ_mol": {"ωB97M-V": 26.8, "PW6B95-D3(BJ)": 24.8, "PBE0-D3(BJ)": 19.3, "r²SCAN-D4": 13.4, "range": "13.4 kJ/mol, 64% of their mean size", "signs": "agree"}, "of_which_zero_point_kJ_mol": -9.5, "entropy_at_298_K_J_mol_K": -177.3, "parting": ["C–H 1.29 Å, order 0.61"], "forming": ["C–H 1.42 Å, order 0.42"], "charge_on_the_first_reactants_atoms_e": 0.03, "spin_on_them": 0.49, "structure_Å": "Al 0.00 0.00 0.00; C -0.05 0.63 1.85; H -1.03 0.89 2.27; H 0.25 -0.41 2.54; H 0.70 1.36 2.17; C 1.28 0.61 -1.32; H 1.09 0.17 -2.31; H 1.27 1.71 -1.42; H 2.31 0.33 -1.03; C -3.48 -1.62 -0.28; H -3.71 -0.54 -0.32; H -3.50 -2.02 -1.31; H -4.27 -2.12 0.31; C -2.11 -1.86 0.34; H -2.12 -1.44 1.37; C -1.76 -3.34 0.43; H -0.77 -3.48 0.89; H -2.50 -3.88 1.04; H -1.75 -3.78 -0.58; O -1.13 -1.19 -0.43; F 1.32 -2.34 2.50; C 0.60 -1.55 3.31; F 1.33 -1.23 4.37; F -0.50 -2.21 3.69"}], "lowest_complexes_found": [{"what": "the reactants' complex", "enthalpy_over_the_free_reactants_at_298_K_kJ_mol": {"ωB97M-V": -16.0, "PW6B95-D3(BJ)": -16.4, "PBE0-D3(BJ)": -15.6, "r²SCAN-D4": -22.9, "range": "7.3 kJ/mol, 41% of their mean size", "signs": "agree"}, "entropy_at_298_K_J_mol_K": -160.0, "parting": ["C–H 1.10 Å, order 0.93"], "forming": ["C–H 3.38 Å, order 0.00"], "other_bonds_between_the_two": ["Al–C 2.60 Å, order 0.17"], "charge_on_the_first_reactants_atoms_e": -0.14, "spin_on_them": 0.16}]}], "rates": {"°C": [100, 200, 300, 400], "log10_rate_constant_cm3_per_molecule_and_s": {"ωB97M-V": [-18.8, -18.2, -17.7, -17.3], "PW6B95-D3(BJ)": [-18.5, -17.9, -17.5, -17.2], "PBE0-D3(BJ)": [-17.8, -17.4, -17.0, -16.8], "r²SCAN-D4": [-17.0, -16.7, -16.5, -16.3], "range": [1.8, 1.5, 1.2, 1.0]}, "ωB97M-V_log10_chance_per_collision": [-9.3, -8.7, -8.3, -8.0], "ωB97M-V_limited_at_300_°C_by": "a saddle", "ωB97M-V_tunnelling_factor_at_the_highest_saddle": [6.0, 3.0, 2.2, 1.8]}, "run_times": ["search over shapes, conformers and spins, with the learned potential OrbMol-v2, 4 runs (4 to 20 atoms): 11 to 78 s each on 4 vCPUs (AMD EPYC, Intel Xeon).", "ωB97X-D3(BJ) relaxations and vibrations, and single points in four functionals, in PySCF, 2 runs (19 to 20 atoms): 726 to 1,103 s each on 8 vCPUs (AMD EPYC).", "ωB97X-D3(BJ) relaxations and vibrations, and single points in four functionals, in PySCF, 2 runs (4 to 5 atoms): 54 to 77 s each on 4 vCPUs (AMD EPYC).", "search for a reaction's path, with the learned potential OrbMol-v2, 2 runs (24 atoms): 440 to 931 s each on 16 vCPUs (AMD EPYC, Intel Xeon).", "ωB97X-D3(BJ) saddle search and vibrations, and single points in four functionals, in PySCF (24 atoms): 2,531 s on 16 vCPUs (AMD EPYC).", "ωB97X-D3(BJ) relaxation of a complex, its vibrations, and single points in four functionals, in PySCF (24 atoms): 3,415 s on 16 vCPUs (AMD EPYC).", "CCSD(T) in a triple-zeta basis, and MP2 in that and a quadruple-zeta one, in PySCF (20 atoms): 2,099 s on 16 vCPUs (Intel Xeon).", "CCSD(T) in a triple-zeta basis, and MP2 in that and a quadruple-zeta one, in PySCF, 2 runs (4 to 5 atoms): 69 to 154 s each on 4 vCPUs (AMD EPYC).", "CCSD(T) in a triple-zeta basis, and MP2 in that and a quadruple-zeta one, in PySCF (19 atoms): 11,854 s on 32 vCPUs (Intel Xeon)."]}